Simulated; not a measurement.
{"series": "Local modes of B_Si–v_Si in SiGe, ordered as zinc blende (the real alloy is random), by charge", "what_changes": "the charge", "about": "These values are gathered from the members' own records, and the series may have further members that aren't given here. A pair of members is compared in the methods that have both. The methods disagree on it if two put it in opposite orders, each by more than any stated margin, and it's otherwise too close to tell if one is within that margin. Signs are counted likewise. A percentage is null where the mean size is within the margin. Agreement between methods doesn't show that they're right.", "quantities": [{"quantity": "the harmonic wavenumber of the highest local vibrational mode of the defect's light atoms and their neighbours, in cm⁻¹", "methods_and_checks": ["Plane-wave PAW DFT in VASP, by finite displacements, in cells of 64 to 224 sites. Each method relaxes the defect itself, on one fixed lattice. A mode counts as local only outside the host's phonon bands, so a defect with none may still vibrate faster than one whose mode lies in a gap between them. Another method's value is for the mode that is highest in r²SCAN, though it may not be that method's own highest. It's r²SCAN's value times their ratio, which may be from a smaller cell or fewer k-points. A small v is a vacancy. For modes of heavier atoms, r²SCAN passed a check against 45 measured lines in semiconductors, with none in an oxide. It found no mode for one. Its harmonic values of the rest were 2.0% off on average and 9% at worst, and its changes between defects in one host were 8% off, with the right sign in 269 of the 270 that were over 3%. HSE06 was about 2% off, and PBEsol and RPBE 3 to 4% too low."], "members": [{"member": "-1", "note": "In r²SCAN it lies 36% above the host's phonon bands. The light atom with the largest share is B (92%), which is nearest to Ge at 2.10 Å and Ge at 2.15 Å. Its spin is undecided. A small gap between its levels may soften it.", "r²SCAN": 566.0, "HSE06": 581.0, "PBEsol": 563.0, "RPBE": 564.0}, {"member": "0", "note": "In r²SCAN it lies 37% above the host's phonon bands. The light atom with the largest share is B (92%), which is nearest to Ge at 2.10 Å and Ge at 2.14 Å. It's sensitive to the cell's size.", "r²SCAN": 568.0, "PBEsol": 563.0, "RPBE": 562.0}], "agreement": {"margin": 10.0, "all methods": {"on_each_member's_sign": {"agree": 2, "disagree": 0}, "on_each_pair's_order": {"agree": 0, "disagree": 0, "too_close_to_tell": 1}}, "PBEsol against r²SCAN": {"on_each_member's_sign": {"agree": 2, "disagree": 0}, "on_each_pair's_order": {"agree": 0, "disagree": 0, "too_close_to_tell": 1}, "mean_difference": -4.0, "mean_absolute_difference_as_percent_of_the_mean_size": 0.7, "mean_absolute_difference_in_changes_between_members_as_percent_of_their_mean_size": null}, "RPBE against r²SCAN": {"on_each_member's_sign": {"agree": 2, "disagree": 0}, "on_each_pair's_order": {"agree": 0, "disagree": 0, "too_close_to_tell": 1}, "mean_difference": -4.0, "mean_absolute_difference_as_percent_of_the_mean_size": 0.7, "mean_absolute_difference_in_changes_between_members_as_percent_of_their_mean_size": null}}}]}